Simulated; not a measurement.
{"reaction": "MoCl5 + SiH2 → Mo(SiH2Cl)Cl4", "what": "Insertion in the gas: SiH2 inserts into the Mo–Cl bond.", "about": "One reaction of two uncharged molecules in the gas. The first is a precursor for atomic layer or chemical vapour deposition, a fragment of one or the product of its earlier exchanges, and the other a co-reactant, etchant, by-product or radical that it may meet. Such reactions run where doses overlap, and are only analogues of those on a surface. The reaction was listed by rule, so the same pair may react faster in another way, and its molecules may never have been made. Each is taken as a monomer, though some, such as BH3 and many of Al's, dimerise. Formulas show which atoms are joined, and no multiple bonds.", "method": {"program": "PySCF 2.15.1, in Gaussian basis sets with density fitting. Elements beyond Kr have scalar-relativistic core potentials, and lighter ones no relativity.", "search": "The learned potential OrbMol-v2 searched each molecule's shapes, conformers and spins. It sought the path from random guesses with the bonds half made, and by drawing the free molecules together, and followed each saddle down on both sides. Isomers of one complex are taken to interconvert freely.", "structures": "The lowest few forms of each molecule and the lowest path's saddles were relaxed in ωB97X-D3(BJ), in def2-TZVP with def2-SVP on C and H. So were that path's intermediates, and the reactants' complex and the deepest one where the potential binds them by over 34 kJ/mol, in one whole spin. That functional also gave the harmonic vibrations (by finite differences), the dipoles, the Mayer bond orders and the Hirshfeld charges, whose free atoms are spherical, spin-restricted Hartree–Fock ones.", "energies": "Single points on those structures in def2-TZVPD, with no counterpoise correction. ωB97M-V is the main method, and each molecule has the spin that is lowest in it. Open shells are unrestricted, and so is a singlet saddle, pair's complex or molecule with a partly filled d shell, where ωB97X-D3(BJ) finds that lower. Those states were tested for stability only in that functional, from which the others start. The d⁰ molecules of Cr, Ru and Os were tested too, unless a doubt says otherwise, but are taken as open shells only where all four functionals prefer that by 8 kJ/mol or more, since exact exchange favours it. Other singlet molecules are restricted and untested. r²SCAN has no exact exchange, and usually puts barriers too low. Spin–orbit coupling is left out, but for the levels of free O, OH and halogen atoms, which are from separate first-order PBE0 runs in our DFT code.", "CCSD(T)": "On restricted Hartree–Fock orbitals with a frozen core, in def2-TZVPP, plus MP2's change on going to def2-QZVPP. It isn't extrapolated to a complete basis. Transition metals' outer s and p shells, and the d shells of Ga to Br and In to I, are correlated in these valence bases with no counterpoise correction, which overbinds their saddles and complexes (by up to 26 kJ/mol, or 39%, in a few tests in MP2).", "thermal_terms": "Ideal gases at 1 bar, of rigid rotors with unscaled harmonic vibrations, each in one conformer. The entropy of modes under about 100 cm⁻¹ is damped by Grimme's formula. All the methods share these terms.", "rates": "Transition-state theory from the free reactants over each saddle, with Eckart's tunnelling. That is in series with their meeting, as hard spheres 5 Å across, and with the products' parting, by detailed balance with such a meeting (or for a single product, with its falling apart at kT/h). They're forward rates, in the limit of high pressure, with any complex in a steady state. An error of 10 kJ/mol changes one eightfold at 300 °C. The shared entropies' error can be tenfold too, and isn't in the spread."}, "known_errors": ["Against measurements on small molecules, ωB97M-V missed three of our five marks. Its reaction enthalpies are off by 7 kJ/mol on average (8%) in 27 cases with no transition metal, which passed, and by 20 (24%) in 14 with one, which missed. Its 16 rates of abstraction are off threefold on average, which passed. Its 12 other rates are off twentyfold, and their changes between like cases by 106%, which missed. The worst are its only two of transition metals: Ti(NMe2)4 with NH3 is ten million times too slow, for no known reason, and Fe(CO)4 with H2, which changes spin, 20,000 times too fast. Its 20 activation energies are off by 7 kJ/mol (42%), which missed. In that order CCSD(T), which lacks that Ti case, is off by 6%, 16%, elevenfold, eightfold and 21%. Four more cases have no calculated rate. Nearly all the rates are of silanes and germanes, and none is of Mo, W, Ru, Rh or Ir, nor of an exchange between centres, a silylation, an addition to an oxo or a transfer of O.", "In 47 random cases with a rate, most of them small, a separate search from other random starts gave one over ten times higher in 1 (2%), by 300,000 times, and over ten times lower in 2.", "DFT refines only the potential's lowest saddle for a stage, unless that fails. "], "molecules": {"MoCl5": {"spin": "doublet", "reacting_bonds": ["Mo–Cl 2.28 Å, order 1.13"], "charges_e": ["Mo +0.65"], "dipole_D": 1.23, "symmetry_number": 2}, "SiH2": {"spin": "singlet", "dipole_D": 0.27, "symmetry_number": 2}, "Mo(SiH2Cl)Cl4": {"spin": "doublet", "reacting_bonds": ["Mo–Si 2.48 Å, order 0.87", "Si–Cl 2.07 Å, order 1.01"], "charges_e": ["Mo +0.50", "Si +0.24"], "dipole_D": 2.89, "symmetry_number": 1}}, "the_parted_bond_in_the_product": "Mo–Cl 2.78 Å, order 0.32", "reaction_enthalpy_at_298_K_kJ_mol": {"ωB97M-V": -294.5, "PW6B95-D3(BJ)": -295.8, "PBE0-D3(BJ)": -300.3, "r²SCAN-D4": -287.1, "CCSD(T)": -285.4, "range": "14.9 kJ/mol, 5% of their mean size", "signs": "agree"}, "of_which_zero_point_kJ_mol": 17.8, "reaction_entropy_at_298_K_J_mol_K": -161.7, "ωB97M-V_reaction_free_energy_at_1_bar_kJ_mol": {"100 °C": -233.9, "200 °C": -217.3, "300 °C": -200.9, "400 °C": -184.6}, "paths": [{"whole_spin": "doublet", "tries": 64, "path": "The lowest found. A lower one may exist.", "stages": [{"no_barrier": "On the potential the free reactants can fall together into the product with no barrier. ωB97X-D3(BJ) single points at 18 places on that approach, from +3 to -349 kJ/mol over those molecules in their lowest spins, show none over 4 kJ/mol, though one between two of them wouldn't show, and that functional and basis tend to bind more than ωB97M-V does."}], "lowest_complexes_found": [{"what": "the reactants' complex", "enthalpy_over_the_free_reactants_at_298_K_kJ_mol": {"ωB97M-V": -127.6, "PW6B95-D3(BJ)": -143.2, "PBE0-D3(BJ)": -146.0, "r²SCAN-D4": -144.6, "range": "18.4 kJ/mol, 13% of their mean size", "signs": "agree"}, "entropy_at_298_K_J_mol_K": -156.3, "parting": ["Mo–Cl 2.55 Å, order 0.53"], "forming": ["Mo–Si 3.10 Å, order 0.31", "Si–Cl 2.19 Å, order 0.80"], "other_bonds_between_the_two": ["Mo–H 1.81 Å, order 0.52"], "charge_on_the_first_reactants_atoms_e": 0.0, "spin_on_them": 1.06}]}], "rates": {"no_saddle": "The methods enter only by the reaction's free energy, so their agreement says nothing of the rate's error.", "°C": [100, 200, 300, 400], "log10_rate_constant_cm3_per_molecule_and_s": {"hard spheres": [-9.4, -9.3, -9.3, -9.2]}, "ωB97M-V_log10_chance_per_collision": [0.0, 0.0, 0.0, 0.0], "ωB97M-V_limited_at_300_°C_by": "the reactants' meeting, so this is only a ceiling, and the need to line up can make the real rate far lower"}, "doubts": ["A single product has to lose its energy in collisions, so at a reactor's low pressure the rate can be far lower, or the product may fall apart in another way."], "notes_on_the_results": {"doubts": ["In the product an atom bridges the metal and a Si (Si–Cl 2.07 Å, order 1.01), which its formula doesn't show."]}, "run_times": ["search over shapes, conformers and spins, with the learned potential OrbMol-v2, 3 runs (3 to 9 atoms): 13 to 30 s each on 4 vCPUs (AMD EPYC, Intel Xeon).", "ωB97X-D3(BJ) relaxations and vibrations, and single points in four functionals, in PySCF (6 atoms): 1,621 s on 16 vCPUs (AMD EPYC).", "ωB97X-D3(BJ) relaxations and vibrations, and single points in four functionals, in PySCF (3 atoms): 13 s on 4 vCPUs (AMD EPYC).", "ωB97X-D3(BJ) relaxations and vibrations, and single points in four functionals, in PySCF (9 atoms): 1,770 s on 8 vCPUs (AMD EPYC).", "search for a reaction's path, with the learned potential OrbMol-v2 (9 atoms): 87 s on 16 vCPUs (Intel Xeon).", "ωB97X-D3(BJ) single points along a path, in PySCF (9 atoms): 1,870 s on 8 vCPUs (Intel Xeon).", "ωB97X-D3(BJ) relaxation of a complex, its vibrations, and single points in four functionals, in PySCF (9 atoms): 1,909 s on 8 vCPUs (Intel Xeon).", "CCSD(T) in a triple-zeta basis, and MP2 in that and a quadruple-zeta one, in PySCF (6 atoms): 2,445 s on 16 vCPUs (AMD EPYC).", "CCSD(T) in a triple-zeta basis, and MP2 in that and a quadruple-zeta one, in PySCF (3 atoms): 7 s on 4 vCPUs (AMD EPYC).", "CCSD(T) in a triple-zeta basis, and MP2 in that and a quadruple-zeta one, in PySCF (9 atoms): 12,547 s on 32 vCPUs (AMD EPYC)."]}